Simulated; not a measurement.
{"formula": "Lu3BiO3", "space_group": "C2/m", "property": "phonon spectrum", "method": {"name": "harmonic phonons by finite displacements in r²SCAN", "program": "The DFT code for the forces and phonopy 4.13 for the interpolation, with our own scripts for the force constants and sums", "known_error": "In our tests of r²SCAN on insulators without moments, the highest optical frequency at Γ, without any longitudinal shift, was typically 1.3% from the measured one (91 crystals) and the entropy at 298 K 1.2% (62), with nine in ten within about 6 and 4%, but one soft polar mode was 30% too low."}, "notes": ["The force constants are from frozen waves at 12 distinct wavevectors, on a superlattice that is at least 17 Å across.", "The k-mesh stands for a supercell 40 Å across, and not the 48 or more that we aim at in a metal, to keep within our limits on one calculation's memory and time.", "The sums over the modes are given whether or not the crystal survives to each temperature, and leave out anharmonicity and thermal expansion.", "An instability between the calculated wavevectors could be missed, as could a weak one to a uniform strain.", "The Debye temperature is that of a Debye spectrum with the same mean frequency, and can lie far from the usual one, which rests on the sound waves.", "The dispersion's lines are in the reciprocal axes of the conventional cell, and run from Γ up to the wave that doubles the primitive cell. A point with * is interpolated, which is least sure for the lowest branches, and can make a real mode imaginary. Without the LO–TO splitting, its longitudinal modes may be too low at ζ = 0, and any interpolated point is less sure.", "Wavevectors q are in the reciprocal axes of the conventional cell.", "The vibrations are calculated without spin–orbit coupling, which can shift them with such heavy atoms."], "caution": "Some of these results are doubtful; see the notes after them.", "values": {"has_imaginary_modes": false, "highest_frequency_cm-1": 566, "optical_frequencies_at_gamma_cm-1": [52, 59, 63, 72, 73, 82, 83, 84, 89, 93, 101, 101, 106, 109, 113, 114, 121, 127, 148, 154, 161, 217, 251, 257, 335, 364, 385, 392, 403, 406, 409, 411, 430, 431, 487, 488, 493, 531, 552], "frequencies_at_zone_boundary_cm-1": {"q = (0, 0, 1/2)": [29, 34, 34, 40, 58, 59, 66, 74, 78, 80, 90, 96, 96, 99, 102, 104, 107, 113, 122, 124, 132, 148, 155, 166, 237, 240, 261, 334, 368, 382, 387, 409, 409, 409, 427, 429, 477, 488, 489, 498, 533, 551], "q = (1/2, 1/2, 0)": [37, 44, 53, 71, 77, 77, 80, 82, 88, 89, 94, 95, 101, 106, 113, 114, 122, 126, 151, 162, 176, 179, 182, 185, 199, 217, 268, 276, 366, 370, 392, 392, 402, 411, 420, 424, 467, 491, 497, 497, 545, 555], "q = (1/2, 1/2, 1/2)": [39, 48, 48, 72, 76, 78, 83, 85, 88, 90, 91, 95, 100, 106, 115, 119, 122, 126, 151, 156, 166, 176, 185, 192, 200, 216, 267, 277, 366, 370, 388, 394, 409, 411, 419, 425, 469, 487, 494, 500, 543, 557], "q = (1, 0, 0)": [39, 52, 52, 54, 60, 65, 71, 73, 73, 79, 80, 95, 96, 98, 106, 109, 109, 109, 114, 124, 124, 135, 149, 174, 205, 223, 305, 337, 372, 386, 398, 398, 409, 419, 427, 441, 450, 463, 488, 518, 556, 561], "q = (1, 0, 1/2)": [49, 51, 55, 58, 60, 66, 66, 74, 75, 77, 84, 89, 92, 93, 94, 112, 113, 113, 116, 119, 128, 135, 160, 166, 210, 218, 310, 335, 374, 385, 396, 407, 408, 413, 428, 431, 447, 486, 488, 509, 557, 566]}, "dispersion_cm-1": {"(ζ, 0, 0)": {"ζ = 0": [0, 0, 0, 52, 59, 63, 72, 73, 82, 83, 84, 89, 93, 101, 101, 106, 109, 113, 114, 121, 127, 148, 154, 161, 217, 251, 257, 335, 364, 385, 392, 403, 406, 409, 411, 430, 431, 487, 488, 493, 531, 552], "ζ = 1/2*": [29, 29, 49, 56, 56, 62, 69, 75, 78, 84, 85, 90, 94, 94, 99, 110, 113, 113, 115, 120, 136, 143, 152, 165, 213, 235, 292, 334, 371, 386, 392, 402, 412, 413, 430, 433, 441, 479, 488, 502, 547, 554], "ζ = 1": [39, 52, 52, 54, 60, 65, 71, 73, 73, 79, 80, 95, 96, 98, 106, 109, 109, 109, 114, 124, 124, 135, 149, 174, 205, 223, 305, 337, 372, 386, 398, 398, 409, 419, 427, 441, 450, 463, 488, 518, 556, 561]}, "(0, ζ, 0)": {"ζ = 0": [0, 0, 0, 52, 59, 63, 72, 73, 82, 83, 84, 89, 93, 101, 101, 106, 109, 113, 114, 121, 127, 148, 154, 161, 217, 251, 257, 335, 364, 385, 392, 403, 406, 409, 411, 430, 431, 487, 488, 493, 531, 552], "ζ = 1/2*": [40, 46, 47, 73, 75, 80, 82, 83, 86, 89, 92, 95, 101, 107, 113, 116, 122, 124, 152, 169, 169, 176, 182, 187, 200, 217, 268, 276, 367, 370, 392, 395, 399, 417, 417, 426, 475, 482, 492, 507, 548, 553], "ζ = 1": [39, 52, 52, 54, 60, 65, 71, 73, 73, 79, 80, 95, 96, 98, 106, 109, 109, 109, 114, 124, 124, 135, 149, 174, 205, 223, 305, 337, 372, 386, 398, 398, 409, 419, 427, 441, 450, 463, 488, 518, 556, 561]}, "(0, 0, ζ)": {"ζ = 0": [0, 0, 0, 52, 59, 63, 72, 73, 82, 83, 84, 89, 93, 101, 101, 106, 109, 113, 114, 121, 127, 148, 154, 161, 217, 251, 257, 335, 364, 385, 392, 403, 406, 409, 411, 430, 431, 487, 488, 493, 531, 552], "ζ = 1/4*": [16, 19, 32, 48, 51, 62, 69, 76, 81, 84, 86, 92, 98, 99, 101, 106, 107, 113, 120, 122, 127, 149, 154, 163, 225, 246, 260, 334, 365, 386, 386, 406, 409, 409, 427, 430, 442, 488, 488, 497, 534, 551], "ζ = 1/2": [29, 34, 34, 40, 58, 59, 66, 74, 78, 80, 90, 96, 96, 99, 102, 104, 107, 113, 122, 124, 132, 148, 155, 166, 237, 240, 261, 334, 368, 382, 387, 409, 409, 409, 427, 429, 477, 488, 489, 498, 533, 551]}}, "density_of_states": {"bin_width_cm-1": 40, "percent_of_modes": [2, 15, 24, 10, 6, 4, 2, 2, 1, 9, 11, 3, 7, 5, 0]}, "mean_frequency_cm-1": 231, "mean_frequency_by_element_cm-1": {"Lu": 117, "Bi": 85, "O": 393}, "debye_temperature_of_the_mean_frequency_K": 442, "widest_gap_cm-1": 27, "branch_groups": [{"branches": 28, "range_cm-1": [0, 337], "kinetic_energy_percent": {"Lu": 63, "Bi": 21, "O": 15}}, {"branches": 12, "range_cm-1": [364, 519], "kinetic_energy_percent": {"O": 97}}, {"branches": 2, "range_cm-1": [529, 566], "kinetic_energy_percent": {"O": 99}}], "zero_point_energy_meV_per_atom": 42.9, "vibrational_free_energy_meV_per_atom": {"50 K": 42, "100 K": 38, "200 K": 19, "298 K": -8, "600 K": -134, "1000 K": -359}, "vibrational_entropy_J_per_K_mol_atoms": {"50 K": 4.5, "100 K": 11.8, "200 K": 23.1, "298 K": 31.3, "600 K": 47.5, "1000 K": 59.9}, "isochoric_heat_capacity_J_per_K_mol_atoms": {"50 K": 7.7, "100 K": 13.4, "200 K": 19.2, "298 K": 21.8, "600 K": 24.0, "1000 K": 24.6}, "isochoric_specific_heat_at_298_K_J_per_g_K": 0.195, "mean_on_site_force_constant_N_per_m": {"Lu": 182, "Bi": 101, "O": 158}, "rms_displacement_along_one_axis_at_298_K_Å": {"Lu": 0.08, "Bi": 0.084, "O": 0.094}, "rms_displacement_along_one_axis_at_0_K_Å": {"Lu": 0.032, "Bi": 0.033, "O": 0.058}, "rms_displacement_by_axis_at_298_K_Å": {"Lu": {"a": 0.077, "b": 0.072, "c": 0.09}, "Bi": {"a": 0.079, "b": 0.077, "c": 0.089}, "O": {"a": 0.087, "b": 0.08, "c": 0.112}}}, "structure": {"cell": {"a": 12.823, "b": 3.799, "c": 11.508, "beta": 118.26}, "sites": [["Lu", "4i", 0.1221, 0, 0.4412], ["Lu", "4i", 0.129, 0, 0.9038], ["Lu", "4i", 0.3454, 0, 0.7956], ["Bi", "4i", 0.3824, 0, 0.3198], ["O", "4i", 0.0618, 0, 0.1873], ["O", "4i", 0.3109, 0, 0.5927], ["O", "4i", 0.3372, 0, 0.9855]], "relaxed_in": "r²SCAN", "starting_structure": "a guess, made by putting other elements into another crystal's structure, and relaxing or resizing it with learned potentials"}, "ground_state": {"method": "r²SCAN", "program": "dft", "energy_above_hull_meV_per_atom": 45, "magnetic_order": "none"}, "notes_on_the_results": {"notes": ["With so small a gap the electrons are smeared by 0.15 eV, as a metal's are, which can put some of them across it.", "The band gap in r²SCAN is too small for Born charges, so the LO–TO splitting is left out near Γ, and the top of each band of modes may be too low. So may the highest frequency, and any gap between the bands may be too wide or not be real.", "The zone's boundary is listed only where a wave doubles the cell. The softest mode there has 55% of its kinetic energy on Lu and 40% on Bi, and moves the atoms mostly along b.", "The remaining notes are on the crystal's structure and ground state.", "In r²SCAN, a gap as narrow as this crystal's is often half the real one, or less."]}, "run_times": {"this_property": ["r²SCAN single point, 215 runs: from 33 s (14 atoms, 216 k-points) to 13 min (84 atoms, 36 k-points) on 16 vCPUs, summing to 14 h.", "phonopy, phonon spectrum and thermal properties from given force constants (14 atoms): 2 s on 4 vCPUs (AMD EPYC).", "phonopy, phonon density of states from given force constants (14 atoms): 2 s on 4 vCPUs (AMD EPYC).", "phonopy, phonon dispersion from given force constants (14 atoms): 1 s on 4 vCPUs (AMD EPYC).", "Together these used 225 vCPU-hours."]}}